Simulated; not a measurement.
{"material": "amorphous Si₇₉Al₁₄La₇ oxide", "family": "silicate, aluminate and oxynitride glasses", "design": {"Al": 14, "Mg": 0, "Sr": 0, "La": 7, "Y": 0, "Sc": 0, "Ta": 0, "Ti": 0, "nitrogen": 0}, "nominal_atomic_percent": {"Si": 27.29, "Al": 4.84, "La": 2.42, "O": 65.46}, "method": "One small cell of this glass, which a learned potential quenched from the melt. r²SCAN in the DFT code relaxed the atoms without spin, in a cell whose volume the potential had set, and HSE06 was run on the result. A gap lies between a cell's highest filled and lowest empty levels at Γ, so tail and defect states count. The formation energy is from the elements' crystals and O₂ and N₂ molecules, with no correction. The quench is many orders of magnitude faster than any real melt's, and the glass has no hydrogen or pores, so a deposited film may be denser or lighter. This composition may crystallise or unmix when it is really melted.", "check_against_measurements": "None of these values has been checked against measurements.", "atoms_in_the_cell": {"Al": 4, "La": 2, "O": 53, "Si": 22}, "shows_crystalline_order": false, "formation_energy_ev_per_atom": -2.99, "r2scan_gap_ev": 4.118, "hse06_gap_ev": 5.945, "relaxation": {"converged": true, "steps": 7, "energy_change_ev": -0.096, "largest_force_left_ev_per_angstrom": 0.058}, "structure_from_the_learned_potential": {"cubic_cell_side_angstrom": 10.656, "positions_angstrom": {"Al": [[9.547, 3.827, 1.939], [0.092, 0.414, 7.665], [1.322, 4.022, 10.528], [8.106, 6.368, 5.211]], "La": [[7.916, 9.588, 1.53], [8.499, 9.73, 5.262]], "O": [[6.94, 10.516, 9.862], [4.957, 5.637, 7.993], [1.356, 10.081, 1.315], [0.431, 5.356, 5.886], [6.682, 6.453, 6.169], [4.392, 10.392, 7.892], [7.4, 0.374, 3.429], [8.636, 4.968, 1.044], [8.99, 10.576, 7.908], [9.413, 7.435, 5.837], [6.504, 1.312, 1.282], [3.145, 8.309, 1.539], [6.883, 5.66, 9.79], [10.518, 3.045, 0.508], [4.034, 10.339, 3.142], [8.472, 2.592, 2.472], [0.141, 7.177, 8.015], [3.348, 9.242, 5.29], [10.573, 0.505, 5.832], [2.93, 9.528, 9.93], [5.165, 4.489, 5.405], [9.777, 0.568, 0.776], [9.163, 7.054, 10.138], [1.43, 7.678, 5.758], [0.966, 7.839, 10.522], [7.797, 7.616, 3.842], [0.33, 2.919, 5.148], [5.368, 9.699, 1.001], [0.514, 5.293, 9.711], [3.997, 6.722, 5.784], [2.341, 1.05, 4.793], [8.754, 4.748, 5.107], [1.641, 10.316, 7.755], [0.219, 1.491, 9.041], [9.794, 9.591, 2.786], [8.422, 1.918, 9.597], [3.115, 8.162, 7.723], [4.486, 1.127, 10.141], [10.504, 4.536, 3.198], [4.806, 0.779, 5.535], [4.187, 3.11, 1.075], [6.542, 9.615, 6.291], [0.393, 1.177, 3.153], [2.148, 4.772, 1.207], [6.564, 5.479, 3.344], [7.251, 7.166, 1.295], [5.375, 7.967, 2.894], [4.509, 5.564, 0.188], [2.525, 3.017, 9.713], [4.202, 4.834, 2.915], [6.027, 2.854, 3.466], [5.195, 3.511, 9.374], [6.611, 1.155, 7.622]], "Si": [[0.187, 6.875, 6.418], [5.464, 4.335, 3.816], [10.312, 4.381, 4.797], [7.097, 1.845, 2.751], [3.725, 4.652, 1.369], [6.672, 6.997, 2.85], [3.621, 0.052, 4.69], [5.57, 0.111, 6.832], [2.058, 8.886, 0.451], [5.229, 5.829, 6.386], [5.371, 5.129, 9.485], [8.012, 6.123, 0.194], [5.717, 0.43, 0.19], [0.08, 0.03, 2.061], [9.917, 1.775, 10.276], [0.757, 1.419, 4.742], [0.066, 6.81, 9.597], [7.773, 0.715, 8.671], [2.989, 9.676, 8.319], [4.403, 9.072, 2.193], [4.022, 2.687, 10.167], [2.984, 7.92, 6.133]]}}, "structure_relaxed_by_dft": {"cubic_cell_side_angstrom": 10.656, "positions_angstrom": {"Al": [[9.556, 3.825, 1.936], [0.075, 0.413, 7.664], [1.339, 4.043, 10.525], [8.117, 6.353, 5.215]], "La": [[7.939, 9.589, 1.52], [8.463, 9.704, 5.294]], "O": [[6.922, 10.516, 9.852], [4.975, 5.634, 7.997], [1.362, 10.086, 1.319], [0.454, 5.356, 5.857], [6.692, 6.466, 6.171], [4.343, 10.426, 7.865], [7.409, 0.382, 3.44], [8.659, 4.973, 1.032], [8.956, 10.602, 7.904], [9.427, 7.428, 5.836], [6.526, 1.314, 1.273], [3.141, 8.302, 1.514], [6.919, 5.654, 9.773], [10.53, 3.041, 0.504], [4.014, 10.307, 3.162], [8.468, 2.603, 2.478], [0.146, 7.157, 8.009], [3.386, 9.248, 5.361], [10.534, 0.491, 5.837], [2.905, 9.575, 9.924], [5.191, 4.487, 5.407], [9.78, 0.569, 0.784], [9.165, 7.085, 10.142], [1.442, 7.684, 5.781], [0.976, 7.853, 10.493], [7.778, 7.612, 3.846], [0.308, 2.898, 5.172], [5.336, 9.719, 0.993], [0.472, 5.293, 9.737], [4.012, 6.72, 5.797], [2.312, 1.008, 4.807], [8.78, 4.752, 5.064], [1.604, 10.276, 7.728], [0.223, 1.47, 9.054], [9.793, 9.536, 2.727], [8.419, 1.919, 9.613], [3.12, 8.152, 7.758], [4.492, 1.15, 10.129], [10.549, 4.488, 3.185], [4.808, 0.793, 5.518], [4.186, 3.113, 1.073], [6.526, 9.644, 6.332], [0.349, 1.136, 3.184], [2.166, 4.811, 1.189], [6.567, 5.465, 3.336], [7.264, 7.16, 1.299], [5.375, 7.964, 2.866], [4.539, 5.544, 0.187], [2.548, 3.064, 9.696], [4.197, 4.836, 2.92], [6.018, 2.846, 3.462], [5.228, 3.51, 9.375], [6.577, 1.195, 7.639]], "Si": [[0.2, 6.861, 6.407], [5.458, 4.331, 3.817], [10.337, 4.374, 4.78], [7.099, 1.846, 2.752], [3.735, 4.653, 1.373], [6.67, 6.985, 2.844], [3.613, 0.042, 4.712], [5.545, 0.152, 6.839], [2.051, 8.897, 0.444], [5.245, 5.828, 6.391], [5.402, 5.125, 9.485], [8.031, 6.13, 0.189], [5.709, 0.441, 0.185], [0.074, 0.013, 2.066], [9.917, 1.779, 10.276], [0.734, 1.401, 4.759], [0.064, 6.812, 9.594], [7.748, 0.745, 8.673], [2.963, 9.674, 8.308], [4.392, 9.07, 2.185], [4.038, 2.713, 10.16], [2.995, 7.907, 6.164]]}}, "run_times": ["a learned potential's quench at 7 K/ps in LAMMPS, 4 melts to a run, 4 runs (400 to 402 atoms): 3,209 to 4,196 s each on 4 vCPUs (AMD EPYC, Intel Xeon).", "a learned potential's quench of 6 small cells in LAMMPS (81 atoms): 225 s on 4 vCPUs (AMD EPYC).", "r²SCAN relaxation, 6 runs (81 atoms): 45 to 60 s each on 16 vCPUs (AMD EPYC, Intel Xeon).", "r²SCAN single point, 6 runs (81 atoms): 5 to 12 s each on 16 vCPUs (AMD EPYC, Intel Xeon).", "HSE06 single point, 6 runs (81 atoms): 14 to 34 s each on 16 vCPUs (AMD EPYC, Intel Xeon)."]}